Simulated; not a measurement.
{"formula": "EuB8O11(OH)4", "space_group": "P2_1", "property": "orbital make-up of the electronic states", "method": {"name": "r²SCAN, with Löwdin's projections of the states", "program": "our DFT code", "known_error": "In our tests on 61 crystals, our DFT code and VASP agreed within 0.05 eV on a centre and 1 point on a share nine times in ten, but another choice of orbitals often changes a share by 10 to 60% of itself, and typically moves a centre by 0.1 eV, or by 0.3 for an early metal's d and 0.7 for a metal's p."}, "notes": ["Our DFT code projects the states on free atoms' orbitals, made orthogonal by Löwdin's method, and our own script averages over energy, so counts and shares are approximate.", "A shell's centre is the mean energy of the middle 80% of its filled states, over all its element's atoms, and its marks are the means around their 10% and 90% points. Its count includes its share of the bonds, so a formally empty shell has one too.", "Energies are from the valence-band top, and states are counted down to −12 eV. A shell may have gaps between its marks, so its centre is a mean and needn't be a level. Weight in a distant band can pull a mark far out, and the centre too.", "The shares of the highest filled and the lowest empty state are means over any states that are degenerate with them. Those within 0.3 eV can differ, since a flatter band nearby can outweigh that state.", "The d shell of Eu is wide enough to take in part of the neighbours' states, so its weight in the filled states can be too high.", "These states are calculated without spin–orbit coupling, which would split Eu 4f.", "The remaining notes are on the crystal's structure and ground state.", "r²SCAN can make the volume of a compound of divalent Eu 5% too small.", "r²SCAN puts europium's filled 4f states too high, so the real gap may be much wider than r²SCAN's.", "r²SCAN can choose the wrong magnetic order, or give one to a crystal that really has none."], "caution": "Some of these results are doubtful; see the notes after them.", "values": {"filled_shells": {"Eu 5d": {"electrons_per_atom": 0.6, "centre_eV": -7.48, "lower_mark_eV": -9.7, "upper_mark_eV": -6.1}, "Eu 4f": {"electrons_per_atom": 7.0, "centre_eV": -0.09, "lower_mark_eV": -0.1, "upper_mark_eV": 0.0}, "H 1s": {"electrons_per_atom": 0.2, "centre_eV": -10.46, "lower_mark_eV": -11.8, "upper_mark_eV": -7.6}, "B 2p": {"electrons_per_atom": 0.9, "centre_eV": -9.57, "lower_mark_eV": -11.6, "upper_mark_eV": -7.4}, "O 2p": {"electrons_per_atom": 4.2, "centre_eV": -7.64, "lower_mark_eV": -10.9, "upper_mark_eV": -5.8}}, "shares_within_0.3_eV_of_the_valence_band_top_percent": {"Eu 4f": 99}, "shares_within_0.3_eV_of_the_conduction_band_bottom_percent": {"H 1s": 12, "Eu 5d": 8, "B 2p": 4, "O 2p": 2, "the rest": 74}, "shares_of_the_highest_filled_state_percent": {"Eu 4f": 98, "O 2p": 1}, "shares_of_the_lowest_empty_state_percent": {"H 1s": 11, "Eu 5d": 8, "B 2p": 2, "O 2p": 1, "Eu 4f": 1, "the rest": 76}, "other_spins_edge_below_the_valence_band_top_eV": 5.11, "other_spins_edge_above_the_conduction_band_bottom_eV": 0.08, "top_and_bottom_have_opposite_spins": false}, "structure": {"cell": {"a": 7.615, "b": 8.199, "c": 9.896, "beta": 108.17}, "sites": [["Eu", "2a", 0.1207, 0.0081, 0.2816], ["H", "2a", 0.3148, 0.4658, 0.9015], ["H", "2a", 0.3879, 0.9906, 0.108], ["H", "2a", 0.3909, 0.9277, 0.5756], ["H", "2a", 0.3617, 0.4567, 0.1764], ["B", "2a", 0.0084, 0.6738, 0.4838], ["B", "2a", 0.0357, 0.6632, 0.022], ["B", "2a", 0.1047, 0.9147, 0.9078], ["B", "2a", 0.1073, 0.9139, 0.6479], ["B", "2a", 0.1173, 0.6151, 0.2811], ["B", "2a", 0.3992, 0.9129, 0.8522], ["B", "2a", 0.385, 0.5049, 0.7255], ["B", "2a", 0.3915, 0.5011, 0.4745], ["O", "2a", 0.0096, 0.7615, 0.6011], ["O", "2a", 0.0354, 0.9879, 0.7606], ["O", "2a", 0.0329, 0.7507, 0.9044], ["O", "2a", 0.0478, 0.0141, 0.0069], ["O", "2a", 0.0823, 0.0277, 0.5317], ["O", "2a", 0.0828, 0.7275, 0.3832], ["O", "2a", 0.1144, 0.7141, 0.1584], ["O", "2a", 0.2611, 0.4744, 0.7983], ["O", "2a", 0.3074, 0.9163, 0.9503], ["O", "2a", 0.3075, 0.8878, 0.7117], ["O", "2a", 0.2947, 0.5316, 0.3362], ["O", "2a", 0.3119, 0.5188, 0.5808], ["O", "2a", 0.4297, 0.947, 0.4905], ["O", "2a", 0.4292, 0.0223, 0.2103], ["O", "2a", 0.4131, 0.4373, 0.099]], "relaxed_in": "r²SCAN", "starting_structure": "a guess, made by putting other elements into another crystal's structure, and relaxing or resizing it with learned potentials"}, "ground_state": {"method": "r²SCAN", "program": "our DFT code", "energy_above_hull_meV_per_atom": 0, "magnetic_order": "ferromagnetic", "kind_of_order_is_decided_in_this_method": false}, "notes_on_the_results": {"notes": ["What a shell has below the lowest energy that is counted, as in the 2s bands of N, O and F, is left out, so its count can be short. That limit may run through a band here, so the marks and centres of H 1s, B 2p and O 2p may depend on it.", "The rest of the states lies in shells that aren't named, such as most elements' outer s, or in no orbital, as between the atoms. At the conduction-band bottom it is so large that the named shells are a poor description. Most metals' empty p shells aren't projected on, so their neighbours' counts and shares take in part of that weight.", "The remaining notes are on the crystal's structure and ground state.", "The magnetic order is undecided, since the lowest states are too close to rank with confidence."]}, "run_times": {"this_property": ["Our DFT code, r²SCAN single point with density of states (56 atoms, 48 k-points, 336-point k-mesh for the density of states, spin-polarised): 16 min on 16 vCPUs (Intel Xeon)."]}}